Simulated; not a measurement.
{"formula": "Zr3MnIr2", "space_group": "P4/mmm", "property": "magnetocrystalline anisotropy and orbital moments", "method": {"name": "r²SCAN with spin–orbit coupling, in the projected form, by second variation, summed by tetrahedra", "program": "dft", "known_error": "On 20 ferromagnetic metals in our tests, given their measured structures and orders, it had the measured easy direction for 16 and the anisotropy constant within a factor of two for 10, but another order can reverse its sign. r²SCAN has no unique form for spins that can tilt. On 60 random magnets with small cells, in the DFT code but with smearing, older PAW data and coarser k-meshes, the spin–orbit part in its multicollinear form, which we trust less, differed from the projected form's by a median of 21%, and had the other sign for 6. In the projected form, second variation came within 10% of self-consistent runs for 56 of the 58 of those that had both."}, "notes": ["The anisotropy is for 0 K, and includes the dipolar energy. We haven't tested the orbital moments against measurements.", "An element's sites are numbered as they come in the structure.", "The remaining notes are on the crystal's structure and ground state.", "r²SCAN can give a metal moments that are too large, or that the real one lacks, and can choose the wrong order."], "caution": "Some of these results are doubtful; see the notes after them.", "structure": {"cell": {"a": 3.291, "c": 10.049}, "sites": [["Zr", "1a", 0, 0, 0], ["Zr", "2g", 0, 0, 0.326], ["Mn", "1d", 0.5, 0.5, 0.5], ["Ir", "2h", 0.5, 0.5, 0.1588]], "relaxed_in": "r²SCAN", "starting_structure": "a guess, made by putting other elements into a known structure and scaling its cell"}, "values": {"anisotropy_constant_MJ_per_m3": -0.14, "anisotropy_energy_meV_per_magnetic_atom": -0.098, "easy_plane_at_right_angles_to": "c", "direction_is_clear_of_the_k_point_error": true, "orbital_moments_μB": {"spins along c": {"Zr2": -0.008, "Mn": 0.011, "Ir": 0.01}, "spins along [110]": {"Zr2": -0.016, "Mn": 0.006, "Ir": 0.021}}}, "ground_state": {"method": "r²SCAN", "program": "dft", "energy_above_hull_meV_per_atom": 119, "magnetic_order": "antiferromagnetic"}, "notes_on_the_results": {"notes": ["In the calculated order, spins are parallel out to 9.87 Å, and opposed in all of the Mn–Mn pairs at 10.05 Å and in none at 10.41 Å. The real crystal's pattern can be another.", "Spin–orbit coupling is added to the collinear state by second variation. In r²SCAN the spin moments within atomic spheres are Zr2 ±0.40, Mn ±3.55, Ir ±0.06 μB. The magnetic atoms are taken to be those of Mn.", "The spins lie in the plane at right angles to c. Along c they cost 0.098 meV per magnetic atom more, so K = −0.144 MJ/m³, to within about 0.051 from the k-points and how they are summed.", "In meV per magnetic atom, the energy along [110] less that along c is made of +0.018 from spin–orbit coupling in second variation with smearing, −0.029 from removing the smearing and −0.086 from the dipolar fields between the atoms (without a sample's shape). Half the change in each element's spin–orbit energy is Zr +0.098, Mn +0.151, Ir −0.223. That splits what two elements cause together equally between them, and would add up to the first part if second order were exact. The shares leave out what removing the smearing adds, so they are at best a rough guide to which element causes the anisotropy.", "Orbital moments are means over a site's atoms, projected on orthogonalised (Löwdin) atomic orbitals, in second variation, and positive where parallel to the atom's spin.", "The elements' parts nearly cancel, so second variation may be far off a self-consistent result.", "The dipolar part is summed over the spin density of the run without spin–orbit coupling. It leaves out each atom's field on itself, taking an atom to be all the points that lie nearest to it. With touching spheres as the atoms, it would be −0.085 meV per magnetic atom, in place of −0.086.", "In its projected form, r²SCAN sees the spin density only along the direction that is being tested, so a tilt of the spins away from that direction has no exchange field.", "The finest k-mesh has 5,292 points. The directions' energies are summed on it by tetrahedra, which have no smearing but converge more slowly with the k-mesh. The density, the spin and orbital moments and the elements' shares have a Gaussian smearing of 0.1 eV. The PAW data and the cutoff, of 627 eV, are the defaults of the DFT code."]}, "run_times": {"this_property": ["r²SCAN single point (12 atoms, 196 k-points, spin-polarised): 47 s on 4 vCPUs (Intel Xeon).", "NumPy and SciPy, dipolar sum over the spin density: 10 s on 4 vCPUs (Intel Xeon).", "r²SCAN single point with force-theorem magnetic anisotropy, continued from the converged state, 3 runs (12 atoms, 196 k-points, spin-polarised): from 1.9 min to 12 min (5,292-point k-mesh for the non-self-consistent bands) on 4 vCPUs (Intel Xeon), summing to 21 min.", "Together these used 87 vCPU-minutes."]}}